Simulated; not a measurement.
{"material": "Pnnm CaCl₂(100) on R3m InSe(0001)", "family": "junctions of semiconductors and insulators", "design": {"substrate": "InSe R3m", "film": "CaCl2", "fit": 1}, "method": "One abrupt interface between two stoichiometric slabs in vacuum, at 0 K, with the film strained to the substrate. Indices are on the axes of each space group's standard setting. Each crystal was relaxed beforehand in r²SCAN+rVV10 in VASP. The learned potential PET-MAD ranked its faces and endings, and with D3 chose the arrangement, and but for magnetic metals and some other magnets set the film's thinning and inner displacements and each slab's far face, which DFT holds as they are. r²SCAN+rVV10 in our DFT code (PAW, 480 eV, dipole correction) relaxed up to 6 Å on each side of the interface, and the same atoms of each slab alone, for up to three pairs of endings. The values are those of the pair with the highest work of separation less the cost of its two cuts, which is the potential's less what the bare slabs gain in DFT. Band edges are those of the unstrained bulk crystals in HSE06, plus any spin–orbit shift from r²SCAN in VASP, lined up by the atoms' potentials in each slab's middle, and followed to the interface along any field there.", "check_against_measurements": {"summary": "The valence offsets were compared with published measurements on 103 pairs, whatever face was measured, and the conduction offsets on 40, many of them derived from measured gaps. They were 0.91 and 0.93 eV off (root mean square). Half of the valence offsets were within 0.38 eV, but 19 missed by over 1 eV, and the worst by 3.9 eV. Sorted afterwards, those with a face that is said to be made neutral by a partly filled plane, or with a warning of a field, did no better than predicting no change, and those with a gap of over 6 eV were about 1.2 eV off. The work and the dipole are unchecked. About a fifth of the library was added after this comparison: most of its magnets, ordered alloys and semimetals, every crystal of over 24 atoms, and those with Pr, Nd or a noble gas.", "properties": {"valence offset": {"bar": "missed, with a mean error in a change of 0.92 eV, against a bar of 0.35 and 1.76 for predicting no change", "least_change_taken_as_resolved": "0.95 eV"}, "conduction offset": {"bar": "missed, with a mean error in a change of 0.70 eV, against a bar of 0.35 and 1.42 for predicting no change", "least_change_taken_as_resolved": "0.95 eV"}}}, "known_limit": "Our DFT code often warns that a k-mesh, which is shifted off Γ, lacks the crystal's symmetry. For 107 bulk crystals with that warning, the HSE06 gaps were within 0.1 eV of VASP's. Its effect on the slabs is untested.", "warnings": ["Nothing tests how far the two crystals would react in time, or whether this interface could be grown. Other faces, endings or oxygen contents can give very different values."], "caution": "Some of these results are doubtful; see the notes after them.", "substrate": {"formula": "InSe", "space_group": "R3m", "lattice_lengths_A": [4.022, 4.022, 25.297], "face": "(0001)", "cells_in_the_ending": 1, "outer_planes_before_relaxing": "Se, In at 1.3 Å", "on_the_relaxed_bare_face": "each element's outermost atom lies at a depth of 0.0 Å for Se and 1.3 Å for In", "hse06_gap_eV": 1.12, "r2scan_rvv10_gap_without_spin_orbit_coupling_eV": 0.8, "spin_orbit_coupling_included": true, "bare_ionisation_energy_eV": 5.68, "bare_electron_affinity_eV": 4.55}, "film": {"formula": "CaCl2", "space_group": "Pnnm", "lattice_lengths_A": [6.204, 6.471, 4.142], "face": "(100)", "cells_in_the_ending": 1, "outer_planes_before_relaxing": "Cl, Ca at 1.4 Å, Cl₂ at 3.0 Å (the cut goes through a plane of Cl₂, and leaves it partly filled, with Cl)", "on_the_relaxed_bare_face": "each element's outermost atom lies at a depth of 0.0 Å for Cl and 1.5 Å for Ca", "note": "The lattice lengths are the unstrained crystal's, and the bare levels the strained film's.", "hse06_gap_eV": 7.04, "r2scan_rvv10_gap_without_spin_orbit_coupling_eV": 6.0, "spin_orbit_coupling_included": false, "bare_ionisation_energy_eV": 9.24, "bare_electron_affinity_eV": 2.2}, "fit": "5 cells of CaCl₂(100) on 10 of InSe(0001), with [01-2] along [41-50], in 140.1 Å² and 210 atoms; the film is strained by +3.5% and +1.0% in the plane and −3.2% along its normal", "values": {"valence_offset_eV": -3.45, "conduction_offset_eV": 2.48, "work_of_separation_J_per_m2": 0.11, "shortest_distance_across_A": 3.5, "interface_dipole_eV": 0.12, "alignment": "straddling (type I), with the lower conduction edge in InSe and the higher valence edge in InSe"}, "standard_errors": {}, "definitions": {"valence_offset_eV": "The film's valence edge less the substrate's.", "conduction_offset_eV": "The film's conduction edge less the substrate's.", "work_of_separation_J_per_m2": "The energy to part the interface into two relaxed slabs, with the film still strained.", "shortest_distance_across_A": "The shortest distance between an atom of the substrate and one of the film.", "interface_dipole_eV": "How far joining raises the film's levels against the substrate's, from where a common vacuum level puts them."}, "search": ["the learned potential PET-MAD, with D3's dispersion, relaxed 32 placings, and has a work of separation of 0.09 J/m² for this one", "InSe ends, before relaxing and in one cell of its face, in Se, In at 1.3 Å", "CaCl₂ ends, before relaxing and in one cell of its face, in Cl, Ca at 1.4 Å, Cl₂ at 3.0 Å (the cut goes through a plane of Cl₂, and leaves it partly filled, with Cl)"], "other_endings": [], "bonding": "shortest distance across 3.50 Å (Cl–Se, the film's atom first); contacts within 1.17 times their covalent radii and 0.7 Å of both atoms' shortest: none", "structure": {"cell_A": [[-2.011, 10.449, 0.0], [-12.066, -6.966, 0.0], [0.0, 0.0, 57.6]], "symbols": "Se In In Se Se In In Se Se In In Se Se In In Se Se In In Se Se In In Se Se In In Se Se In In Se Se In In Se Se In In Se Se In In Se Se In In Se Se In In Se Se In In Se Se In In Se Se In In Se Se In In Se Se In In Se Se In In Se Se In In Se Se In In Se Se In In Se Se In In Se Se In In Se Se In In Se Se In In Se Se In In Se Se In In Se Se In In Se Se In In Se Cl Ca Cl Cl Ca Cl Cl Ca Cl Cl Ca Cl Cl Ca Cl Cl Ca Cl Cl Ca Cl Cl Ca Cl Cl Ca Cl Cl Ca Cl Cl Ca Cl Cl Ca Cl Cl Ca Cl Cl Ca Cl Cl Ca Cl Cl Ca Cl Cl Ca Cl Cl Ca Cl Cl Ca Cl Cl Ca Cl Cl Ca Cl Cl Ca Cl Cl Ca Cl Cl Ca Cl Cl Ca Cl Cl Ca Cl Cl Ca Cl Cl Ca Cl Cl Ca Cl Cl Ca Cl", "substrate_atoms": 120, "positions_from_the_learned_potential_A": [[-8.04, 0.01, 7.07], [-10.05, -1.15, 8.34], [-10.06, -1.16, 11.14], [-6.03, -3.48, 12.41], [-10.06, -1.16, 15.51], [-8.04, -2.32, 16.78], [-8.04, -2.32, 19.57], [-10.06, -1.16, 20.84], [-8.04, -2.32, 23.95], [-10.06, -3.48, 25.22], [-12.07, -0.0, 28.02], [-8.05, -2.32, 29.28], [-10.05, 3.49, 7.07], [-12.06, 2.33, 8.34], [-12.07, 2.32, 11.14], [-8.04, 0.0, 12.41], [-12.07, 2.32, 15.51], [-10.06, 1.16, 16.78], [-10.06, 1.16, 19.57], [-12.07, 2.32, 20.84], [-10.06, 1.16, 23.95], [-12.06, -0.0, 25.22], [-14.06, 3.47, 27.99], [-10.06, 1.17, 29.29], [-4.02, 0.01, 7.07], [-6.03, -1.15, 8.34], [-6.03, -1.16, 11.14], [-4.02, 6.97, 12.41], [-6.03, -1.16, 15.51], [-4.02, -2.32, 16.78], [-4.02, -2.32, 19.57], [-6.03, -1.16, 20.84], [-4.02, -2.32, 23.95], [-6.03, -3.48, 25.23], [-8.05, 0.01, 28.02], [-6.03, 8.12, 29.29], [-6.03, 3.49, 7.07], [-8.04, 2.33, 8.34], [-8.04, 2.32, 11.14], [-4.02, 0.0, 12.41], [-8.04, 2.32, 15.51], [-6.03, 1.16, 16.78], [-6.03, 1.16, 19.57], [-8.04, 2.32, 20.84], [-6.03, 1.16, 23.95], [-8.04, 0.0, 25.22], [-10.05, 3.49, 28.02], [-6.03, 1.15, 29.29], [-6.03, -3.48, 7.07], [-8.04, -4.64, 8.34], [-8.04, -4.64, 11.14], [-6.03, 3.48, 12.41], [-8.04, -4.64, 15.51], [-8.04, 4.64, 16.78], [-8.04, 4.64, 19.57], [-8.04, -4.64, 20.84], [-8.04, 4.64, 23.95], [-10.05, 3.48, 25.22], [-10.06, -3.48, 28.02], [-8.04, 4.64, 29.29], [-2.01, 3.49, 7.07], [-4.02, 2.33, 8.34], [-4.02, 2.32, 11.14], [-0.0, 0.0, 12.41], [-4.02, 2.32, 15.51], [-2.01, 1.16, 16.78], [-2.01, 1.16, 19.57], [-4.02, 2.32, 20.84], [-2.01, 1.16, 23.95], [-4.02, -0.0, 25.22], [-6.03, 3.48, 28.03], [-2.0, 1.16, 29.21], [-4.02, 6.97, 7.07], [-6.03, 5.81, 8.34], [-6.03, 5.81, 11.14], [-2.01, 3.48, 12.41], [-6.03, 5.81, 15.51], [-4.02, 4.64, 16.78], [-4.02, 4.64, 19.57], [-6.03, 5.81, 20.84], [-4.02, 4.64, 23.95], [-6.03, 3.48, 25.23], [-6.04, -3.49, 28.03], [-4.0, 4.64, 29.26], [-10.05, -3.48, 7.07], [-12.06, -4.64, 8.34], [-12.07, -4.64, 11.14], [-10.06, 3.48, 12.41], [-12.07, -4.64, 15.51], [-10.06, -5.81, 16.78], [-10.06, -5.81, 19.57], [-12.07, -4.64, 20.84], [-10.06, -5.81, 23.95], [-14.07, 3.48, 25.21], [-2.0, 3.49, 27.99], [-10.06, -5.81, 29.29], [-12.06, 0.01, 7.07], [-2.01, 5.81, 8.34], [-2.01, 5.81, 11.14], [-10.06, -3.48, 12.41], [-2.01, 5.81, 15.51], [-12.07, -2.32, 16.78], [-12.07, -2.32, 19.57], [-2.01, 5.81, 20.84], [-12.07, -2.32, 23.95], [-2.01, 3.49, 25.21], [-4.03, 6.96, 27.99], [-12.07, -2.32, 29.29], [-12.06, -6.96, 7.07], [-2.01, -1.15, 8.34], [-2.01, -1.16, 11.14], [-12.07, 0.0, 12.41], [-2.01, -1.16, 15.51], [-2.01, 8.13, 16.78], [-2.01, 8.13, 19.57], [-2.01, -1.16, 20.84], [-2.01, 8.13, 23.95], [-4.03, 6.96, 25.21], [-4.03, -0.02, 28.01], [-2.03, 8.12, 29.25], [-10.25, -4.6, 50.53], [-11.48, -2.77, 49.03], [-9.08, -3.27, 47.62], [-0.91, 2.59, 47.43], [-12.05, -6.55, 45.98], [-9.94, -1.08, 44.6], [-10.56, -4.91, 44.36], [-11.44, -2.7, 42.98], [-9.12, -3.3, 41.59], [-0.87, 2.62, 41.36], [-12.04, -6.55, 39.98], [-9.94, -1.08, 38.59], [-10.56, -4.91, 38.35], [-11.44, -2.69, 36.98], [-9.12, -3.29, 35.58], [-0.77, 2.79, 35.18], [-12.08, -6.59, 33.97], [-9.78, -0.92, 32.49], [-5.83, 0.28, 50.53], [-7.06, 2.11, 49.03], [-4.66, 1.61, 47.62], [-8.55, 0.5, 47.43], [-7.63, -1.67, 45.98], [-5.52, 3.8, 44.6], [-6.13, -0.03, 44.36], [-7.02, 2.17, 42.98], [-4.7, 1.58, 41.59], [-8.51, 0.53, 41.36], [-7.62, -1.67, 39.98], [-5.52, 3.8, 38.59], [-6.13, -0.03, 38.35], [-7.03, 2.17, 36.99], [-4.69, 1.62, 35.64], [-8.41, 0.63, 35.22], [-7.68, -1.75, 33.91], [-5.46, 3.87, 32.56], [-1.41, 5.16, 50.53], [-2.63, 6.98, 49.03], [-12.3, -0.48, 47.62], [-4.13, 5.38, 47.43], [-3.2, 3.21, 45.98], [-13.16, 1.71, 44.6], [-1.71, 4.85, 44.36], [-2.59, 7.05, 42.98], [-12.34, -0.51, 41.59], [-4.09, 5.41, 41.36], [-3.2, 3.21, 39.98], [-13.16, 1.71, 38.59], [-1.71, 4.85, 38.35], [-2.6, 7.05, 36.99], [-12.32, -0.47, 35.59], [-3.99, 5.56, 35.15], [-3.3, 3.13, 33.94], [-12.89, 2.01, 32.47], [-9.05, 3.07, 50.53], [-10.28, 4.89, 49.03], [-7.88, 4.4, 47.62], [-11.77, 3.29, 47.43], [-10.85, 1.12, 45.98], [-6.73, -3.87, 44.6], [-9.35, 2.76, 44.36], [-10.24, 4.96, 42.98], [-7.91, 4.36, 41.59], [-11.73, 3.32, 41.36], [-10.84, 1.12, 39.98], [-6.73, -3.87, 38.59], [-9.35, 2.76, 38.35], [-10.24, 4.96, 37.0], [-7.92, 4.39, 35.6], [-11.64, 3.4, 35.28], [-10.86, 1.07, 33.92], [-6.52, -3.65, 32.45], [-4.62, 7.94, 50.53], [-3.84, -0.68, 49.03], [-3.45, 9.27, 47.62], [-5.33, -2.28, 47.43], [-6.42, 5.99, 45.98], [-2.3, 1.01, 44.6], [-4.92, 7.63, 44.36], [-3.8, -0.62, 42.98], [-3.49, 9.24, 41.59], [-5.29, -2.26, 41.36], [-6.41, 5.99, 39.98], [-2.3, 1.01, 38.59], [-4.92, 7.63, 38.35], [-3.81, -0.62, 36.98], [-3.45, 9.28, 35.63], [-5.22, -2.16, 35.23], [-6.49, 5.92, 33.9], [-2.25, 1.04, 32.69]], "relaxed_positions_A": [[-8.04, 0.01, 7.07], [-10.05, -1.15, 8.34], [-10.06, -1.16, 11.14], [-6.03, -3.48, 12.41], [-10.06, -1.16, 15.51], [-8.04, -2.32, 16.78], [-8.04, -2.32, 19.57], [-10.06, -1.16, 20.84], [-8.04, -2.32, 23.95], [-10.06, -3.48, 25.22], [-12.07, -0.0, 28.01], [-8.05, -2.32, 29.27], [-10.05, 3.49, 7.07], [-12.06, 2.33, 8.34], [-12.07, 2.32, 11.14], [-8.04, 0.0, 12.41], [-12.07, 2.32, 15.51], [-10.06, 1.16, 16.78], [-10.06, 1.16, 19.57], [-12.07, 2.32, 20.84], [-10.06, 1.16, 23.95], [-12.06, -0.0, 25.22], [-14.06, 3.48, 27.98], [-10.06, 1.17, 29.28], [-4.02, 0.01, 7.07], [-6.03, -1.15, 8.34], [-6.03, -1.16, 11.14], [-4.02, 6.97, 12.41], [-6.03, -1.16, 15.51], [-4.02, -2.32, 16.78], [-4.02, -2.32, 19.57], [-6.03, -1.16, 20.84], [-4.02, -2.32, 23.95], [-6.03, -3.48, 25.22], [-8.05, 0.01, 28.01], [-6.03, 8.12, 29.28], [-6.03, 3.49, 7.07], [-8.04, 2.33, 8.34], [-8.04, 2.32, 11.14], [-4.02, 0.0, 12.41], [-8.04, 2.32, 15.51], [-6.03, 1.16, 16.78], [-6.03, 1.16, 19.57], [-8.04, 2.32, 20.84], [-6.03, 1.16, 23.95], [-8.04, 0.0, 25.22], [-10.05, 3.49, 28.0], [-6.03, 1.15, 29.29], [-6.03, -3.48, 7.07], [-8.04, -4.64, 8.34], [-8.04, -4.64, 11.14], [-6.03, 3.48, 12.41], [-8.04, -4.64, 15.51], [-8.04, 4.64, 16.78], [-8.04, 4.64, 19.57], [-8.04, -4.64, 20.84], [-8.04, 4.64, 23.95], [-10.06, 3.48, 25.21], [-10.06, -3.48, 28.01], [-8.04, 4.64, 29.29], [-2.01, 3.49, 7.07], [-4.02, 2.33, 8.34], [-4.02, 2.32, 11.14], [0.0, 0.0, 12.41], [-4.02, 2.32, 15.51], [-2.01, 1.16, 16.78], [-2.01, 1.16, 19.57], [-4.02, 2.32, 20.84], [-2.01, 1.16, 23.95], [-4.03, -0.0, 25.21], [-6.03, 3.48, 28.02], [-2.0, 1.17, 29.21], [-4.02, 6.97, 7.07], [-6.03, 5.81, 8.34], [-6.03, 5.81, 11.14], [-2.01, 3.48, 12.41], [-6.03, 5.81, 15.51], [-4.02, 4.64, 16.78], [-4.02, 4.64, 19.57], [-6.03, 5.81, 20.84], [-4.02, 4.64, 23.95], [-6.03, 3.48, 25.22], [-6.04, -3.49, 28.02], [-4.0, 4.65, 29.25], [-10.05, -3.48, 7.07], [-12.06, -4.64, 8.34], [-12.07, -4.64, 11.14], [-10.06, 3.48, 12.41], [-12.07, -4.64, 15.51], [-10.06, -5.81, 16.78], [-10.06, -5.81, 19.57], [-12.07, -4.64, 20.84], [-10.06, -5.81, 23.95], [-14.07, 3.48, 25.21], [-2.0, 3.5, 27.97], [-10.06, -5.8, 29.28], [-12.06, 0.01, 7.07], [-2.01, 5.81, 8.34], [-2.01, 5.81, 11.14], [-10.06, -3.48, 12.41], [-2.01, 5.81, 15.51], [-12.07, -2.32, 16.78], [-12.07, -2.32, 19.57], [-2.01, 5.81, 20.84], [-12.07, -2.32, 23.95], [-2.01, 3.49, 25.2], [-4.03, 6.96, 27.98], [-12.07, -2.32, 29.29], [-12.06, -6.96, 7.07], [-2.01, -1.15, 8.34], [-2.01, -1.16, 11.14], [-12.07, 0.0, 12.41], [-2.01, -1.16, 15.51], [-2.01, 8.13, 16.78], [-2.01, 8.13, 19.57], [-2.01, -1.16, 20.84], [-2.01, 8.13, 23.95], [-4.03, 6.97, 25.2], [-4.03, -0.01, 28.0], [-2.03, 8.12, 29.24], [-10.25, -4.6, 50.51], [-11.48, -2.77, 49.01], [-9.08, -3.26, 47.6], [-0.91, 2.59, 47.41], [-12.05, -6.54, 45.97], [-9.94, -1.08, 44.58], [-10.55, -4.91, 44.34], [-11.44, -2.7, 42.96], [-9.12, -3.3, 41.57], [-0.87, 2.62, 41.35], [-12.04, -6.54, 39.96], [-9.94, -1.08, 38.58], [-10.55, -4.91, 38.34], [-11.44, -2.69, 36.95], [-9.1, -3.27, 35.59], [-0.76, 2.79, 35.17], [-12.08, -6.59, 33.95], [-9.8, -0.94, 32.5], [-5.83, 0.28, 50.51], [-7.06, 2.11, 49.01], [-4.66, 1.61, 47.6], [-8.55, 0.5, 47.41], [-7.62, -1.67, 45.97], [-5.52, 3.8, 44.58], [-6.13, -0.03, 44.34], [-7.02, 2.17, 42.96], [-4.69, 1.58, 41.57], [-8.51, 0.53, 41.35], [-7.62, -1.67, 39.96], [-5.52, 3.8, 38.58], [-6.13, -0.03, 38.34], [-7.03, 2.18, 36.97], [-4.68, 1.63, 35.65], [-8.4, 0.63, 35.21], [-7.67, -1.73, 33.88], [-5.48, 3.85, 32.57], [-1.4, 5.16, 50.51], [-2.63, 6.99, 49.01], [-12.3, -0.48, 47.6], [-4.12, 5.38, 47.41], [-3.2, 3.21, 45.97], [-13.16, 1.71, 44.58], [-1.7, 4.85, 44.34], [-2.59, 7.05, 42.96], [-12.34, -0.51, 41.57], [-4.08, 5.41, 41.35], [-3.19, 3.21, 39.96], [-13.16, 1.71, 38.58], [-1.7, 4.85, 38.34], [-2.59, 7.05, 36.96], [-12.31, -0.45, 35.6], [-3.98, 5.55, 35.16], [-3.29, 3.13, 33.91], [-12.9, 1.99, 32.48], [-9.05, 3.07, 50.51], [-10.27, 4.9, 49.01], [-7.87, 4.4, 47.6], [-11.77, 3.29, 47.41], [-10.84, 1.12, 45.97], [-6.72, -3.87, 44.58], [-9.35, 2.76, 44.34], [-10.23, 4.96, 42.96], [-7.91, 4.37, 41.57], [-11.72, 3.32, 41.35], [-10.83, 1.12, 39.96], [-6.72, -3.87, 38.58], [-9.35, 2.76, 38.34], [-10.24, 4.96, 36.97], [-7.9, 4.41, 35.6], [-11.64, 3.4, 35.28], [-10.86, 1.07, 33.9], [-6.55, -3.69, 32.46], [-4.62, 7.94, 50.51], [-3.84, -0.68, 49.01], [-3.45, 9.27, 47.6], [-5.33, -2.28, 47.41], [-6.42, 6.0, 45.97], [-2.3, 1.01, 44.58], [-4.92, 7.63, 44.34], [-3.8, -0.61, 42.96], [-3.49, 9.24, 41.57], [-5.29, -2.26, 41.35], [-6.41, 5.99, 39.96], [-2.3, 1.01, 38.58], [-4.92, 7.63, 38.34], [-3.8, -0.62, 36.96], [-3.44, 9.28, 35.63], [-5.21, -2.15, 35.22], [-6.48, 5.93, 33.89], [-2.28, 1.01, 32.7]], "largest_force_eV_per_A": 0.029}, "notes_on_the_results": {"warnings": ["CaCl₂'s bare levels, and so the dipole, are those of its partly filled plane, and may be far from a real surface's. So may the line-up, where the crystals hardly bond."]}, "run_times": ["structure search with the learned potential PET-MAD and D3 (210 atoms): 170 s on 16 vCPUs (Intel Xeon).", "r²SCAN+rVV10 potentials and edges of a bulk crystal in our DFT code, 2 runs (4 to 6 atoms): 4 to 8 s each on 16 vCPUs (AMD EPYC, Intel Xeon).", "HSE06 band edges of a bulk crystal in our DFT code, 2 runs (4 to 6 atoms): 8 to 13 s each on 16 vCPUs (AMD EPYC).", "r²SCAN+rVV10 relaxation of a slab in our DFT code, 3 runs (90 to 210 atoms): 138 to 1,007 s each on 16 vCPUs (Intel Xeon).", "r²SCAN+rVV10 single point of a slab in our DFT code, 3 runs (90 to 210 atoms): 67 to 366 s each on 16 vCPUs (Intel Xeon)."]}